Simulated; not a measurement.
{"property": "segregation of a dopant, solute or vacancy to a planar fault", "host": "InN", "host_structure": "wurtzite", "fault": "I2 stacking fault on (0 0 0 1)", "guest": "Bi on a site of N, neutral", "series": ["Guests on sites of N at the I2 stacking fault on (0 0 0 1) in wurtzite InN"], "definition": "A segregation energy is that of the cell with the guest at a site, less that with it at the reference, 11.1 Å from the fault's middle. A negative one means that the fault binds the guest. The record is for this charge alone, which needn't be the stable one.", "method": "r²SCAN, with plane waves and PAW, in a fixed periodic cell of 192 sites, in which the faults lie 23 Å apart and the guest 12.3 Å from its images. The learned potential PET-MAD, which knows no charge, relaxed 24 starts, with the guest or its neighbours pushed off each site. r²SCAN relaxed every atom, from each ideal site and from a form off it, shaken and without symmetry. The plane waves faded out smoothly about a cutoff of 510 eV, with Gaussian smearing of 0.01 eV, and energies are taken to zero width. The k-mesh was 2×2×1, shifted off Γ. The DFT code's search for lower electronic states ran on each final structure, and included magnetic ones. HSE06 and PBEsol repeated the main sites as single points on r²SCAN's structures, at 480 and 480 eV. The structures were scaled by 0.998 for PBEsol, which brings the pure host to that functional's own volume. There is no spin–orbit coupling, and no vibration or temperature. Neighbours are listed out to 2.64 Å, or to 1.22 times the nearest one's distance if that is more.", "known_errors": "No segregation energy has been checked against a measurement. Wider or longer cells moved ten guests' energies by 0.003 eV (3%) on average, and at most by 0.019. A search with about three times the starts, and harder shakes, changed one of 32 cases drawn at random by over 0.01 eV: an interstitial H, by 0.08. None of those guests had a lone pair.", "segregation_energy_on_the_site_nearest_the_fault's_middle_eV": {"r2SCAN": -0.212, "HSE06": -0.232, "PBEsol": -0.18}, "agreement": "The methods agree on the sign. They span 0.052, or 25% of their mean size.", "sites": [{"height_ang": -0.35, "segregation_energy_eV": {"r2SCAN": -0.212, "HSE06": -0.232, "PBEsol": -0.18}, "r2SCAN": {"without_the_guest": {"stacking": "cubic", "neighbours_ang": "3 In at 2.166, 1 In at 2.174", "bader_charge_e": -1.53}, "neighbours_ang": "3 In at 2.663, 1 In at 2.687", "move_off_the_site_ang": 0.11, "bader_charge_e": -0.69, "gap_on_a_mesh_that_misses_the_band_edges_eV": 0.76}}, {"height_ang": 2.52, "segregation_energy_eV": {"r2SCAN": -0.057, "HSE06": -0.071, "PBEsol": -0.039}, "r2SCAN": {"without_the_guest": {"stacking": "cubic", "neighbours_ang": "3 In at 2.164, 1 In at 2.174", "bader_charge_e": -1.54}, "neighbours_ang": "4 In at 2.663", "move_off_the_site_ang": 0.06, "bader_charge_e": -0.73, "gap_on_a_mesh_that_misses_the_band_edges_eV": 0.82}}, {"height_ang": -3.22, "segregation_energy_eV": {"r2SCAN": -0.117}, "r2SCAN": {"without_the_guest": {"stacking": "hexagonal", "neighbours_ang": "4 In at 2.165", "bader_charge_e": -1.54}, "neighbours_ang": "3 In at 2.663, 1 In at 2.688", "move_off_the_site_ang": 0.09, "bader_charge_e": -0.71, "gap_on_a_mesh_that_misses_the_band_edges_eV": 0.69}}, {"height_ang": 5.39, "segregation_energy_eV": {"r2SCAN": 0.043}, "r2SCAN": {"without_the_guest": {"stacking": "hexagonal", "neighbours_ang": "3 In at 2.162, 1 In at 2.168", "bader_charge_e": -1.55}, "neighbours_ang": "4 In at 2.663", "move_off_the_site_ang": 0.06, "bader_charge_e": -0.75, "gap_on_a_mesh_that_misses_the_band_edges_eV": 0.82}}, {"height_ang": -8.95, "segregation_energy_eV": {"r2SCAN": -0.001}, "r2SCAN": {"without_the_guest": {"stacking": "hexagonal", "neighbours_ang": "3 In at 2.163, 1 In at 2.168", "bader_charge_e": -1.55}, "neighbours_ang": "3 In at 2.666, 1 In at 2.683", "move_off_the_site_ang": 0.13, "bader_charge_e": -0.74, "gap_on_a_mesh_that_misses_the_band_edges_eV": 0.7}}, {"height_ang": 11.12, "role": "the reference", "stands_at_eV": 0.0, "r2SCAN": {"without_the_guest": {"stacking": "hexagonal", "neighbours_ang": "3 In at 2.163, 1 In at 2.168", "bader_charge_e": -1.55}, "neighbours_ang": "3 In at 2.666, 1 In at 2.683", "move_off_the_site_ang": 0.13, "bader_charge_e": -0.74, "gap_on_a_mesh_that_misses_the_band_edges_eV": 0.74}}], "change_in_the_fault's_energy_for_each_percent_of_those_sites_mJ_per_m2": {"about": "It's an estimate for dilute guests spread at random, with no segregation. One part sums the energies on the 4 atomic planes of N nearest the fault, and is uncertain by about 0.3, from the reference alone. The other is from the fault's own stress, as each per cent changes the lattice by +0.3%, taken as alike along all axes.", "r2SCAN": -1.8, "its_parts": {"from_the_sites": -5.0, "from_the_lattice": 3.3}}, "relaxation_volume_at_the_reference_from_the_cell's_pressure_r2SCAN_ang3": 28.1, "clean_fault_r2SCAN": {"energy_mJ_per_m2": 83.4, "expansion_along_the_normal_ang": 0.038, "volume_for_each_site_ang3": 15.62}, "perfect_crystal_r2SCAN": {"space_group": "P6_3mc (186)", "unstrained_cell_to_which_the_indices_refer": {"a_ang": 3.548, "b_ang": 3.548, "c_ang": 5.722, "alpha": 90.0, "beta": 90.0, "gamma": 120.0}, "bulk_modulus_at_fixed_shape_and_sites_GPa": 140, "unstrained_gap_eV": 0.08}, "structures_r2SCAN": {"about": "The atoms are those nearest the guest, in Å from it, with z along the fault's normal.", "cell_ang": [[10.643, -6.145, 0.0], [0.0, 12.289, 0.0], [-1.774, -1.024, 22.926]], "at_a_height_of_-0.35_ang": ["Bi 0.000 0.000 0.000", "In 2.144 1.238 0.979", "In -0.004 -2.477 0.979", "In -2.147 1.235 0.979", "In -0.003 -0.002 -2.687", "N -0.002 2.146 -2.911", "N 1.858 -1.075 -2.911", "N -1.862 -1.075 -2.912", "N -1.855 3.183 0.108", "N 1.829 -3.198 0.108", "N 1.852 3.186 0.108", "N 3.685 0.011 0.108", "N -1.835 -3.200 0.107", "N -3.688 0.011 0.107", "N 1.849 1.068 3.117", "N -0.003 -2.138 3.116", "N -1.853 1.067 3.116"], "at_the_reference": ["Bi 0.000 0.000 0.000", "In -2.140 -1.235 1.000", "In 0.002 2.471 1.000", "In 2.141 -1.234 1.001", "In 0.000 0.000 -2.683", "N -1.857 -1.072 -2.907", "N 1.858 -1.072 -2.906", "N 0.001 2.146 -2.906", "In 0.000 0.000 3.618", "N 1.858 -3.178 0.128", "N -1.824 3.198 0.128", "N -1.857 -3.180 0.128", "N -3.683 -0.018 0.128", "N 3.684 -0.018 0.129", "N 1.826 3.200 0.129", "N -1.840 -1.063 3.124", "N 0.001 2.126 3.125", "N 1.842 -1.062 3.125"]}, "run_times": ["r²SCAN relaxation of the perfect crystal, in the DFT code (4 atoms): 14 s on 8 vCPUs (AMD EPYC).", "r²SCAN relaxation of a fault, with single points of it and of the perfect crystal, in the DFT code (16 atoms): 78 s on 16 vCPUs (AMD EPYC).", "a search of a guest's sites and forms on the learned potential PET-MAD (192 atoms): 138 s on 16 vCPUs (Intel Xeon).", "r²SCAN runs of the wide cell without a guest, in the DFT code, 2 runs (192 atoms): 28 to 160 s each on 16 vCPUs (AMD EPYC, Intel Xeon).", "r²SCAN relaxation and single point of a guest at one site, in the DFT code, 12 runs (192 atoms): 372 to 2,774 s each on 16 vCPUs (AMD EPYC, Intel Xeon, Intel Xeon 6975P-C).", "HSE06 single points on r²SCAN's structures, in the DFT code (192 atoms): 3,012 s on 32 vCPUs (AMD EPYC).", "PBEsol search for the perfect crystal's volume, in the DFT code (4 atoms): 5 s on 8 vCPUs (AMD EPYC).", "PBEsol single points on r²SCAN's structures, in the DFT code, 3 runs (192 atoms): 299 to 391 s each on 16 vCPUs (AMD EPYC 9755, Intel Xeon 6975P-C)."]}